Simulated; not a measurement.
{"material": "Fd-3m Si(100) on P-43m Cu₃TaS₄(100)", "family": "junctions of semiconductors and insulators", "design": {"substrate": "Cu3TaS4", "film": "Si", "fit": 1}, "method": "One abrupt interface between two stoichiometric slabs in vacuum, at 0 K, with the film strained to the substrate. Indices are on the axes of each space group's standard setting. Each crystal was relaxed beforehand in r²SCAN+rVV10 in VASP. The learned potential PET-MAD ranked its faces and endings, and with D3 chose the arrangement, and but for magnetic metals and some other magnets set the film's thinning and inner displacements and each slab's far face, which DFT holds as they are. r²SCAN+rVV10 in our DFT code (PAW, 480 eV, dipole correction) relaxed up to 6 Å on each side of the interface, and the same atoms of each slab alone, for up to three pairs of endings. The values are those of the pair with the highest work of separation less the cost of its two cuts, which is the potential's less what the bare slabs gain in DFT. That pair's bare substrate is then looked up in a table, made once beforehand, of the slabs that this library's calculations relaxed for the same cut of that face. The lowest in the same cell and on the same k-mesh is taken, unless one on another mesh, or in a smaller cell that tiles this one, is clearly lower. Any with more paired anions is passed over. The table's slab is run as it stands, in this cell and on this k-mesh, and here it's 0.26 J/m² lower than the search's own. So the work of separation, the substrate's bare levels and the dipole are that slab's. The bare film is the search's own, and may not be its lowest. The field that carries the joined cell's band edges to the interface is still fitted with the search's own slab. Band edges are those of the unstrained bulk crystals in HSE06, plus any spin–orbit shift, lined up by the atoms' potentials in each slab's middle, and followed to the interface along any field there. The spin–orbit shifts of Cu₃TaS₄ are from r²SCAN in VASP.", "check_against_measurements": {"summary": "The valence offsets were compared with published measurements on 103 pairs, whatever face was measured, and the conduction offsets on 40, many of them derived from measured gaps. They were 0.91 and 0.93 eV off (root mean square). Half of the valence offsets were within 0.38 eV, but 19 missed by over 1 eV, and the worst by 3.9 eV. Sorted afterwards, those with a face that is said to be made neutral by a partly filled plane, or with a warning of a field, did no better than predicting no change, and those with a gap of over 6 eV were about 1.2 eV off. The work and the dipole are unchecked. About a fifth of the library was added after this comparison: most of its magnets, ordered alloys and semimetals, every crystal of over 24 atoms, and those with Pr, Nd or a noble gas.", "properties": {"valence offset": {"bar": "missed, with a mean error in a change of 0.92 eV, against a bar of 0.35 and 1.76 for predicting no change", "least_change_taken_as_resolved": "0.95 eV"}, "conduction offset": {"bar": "missed, with a mean error in a change of 0.70 eV, against a bar of 0.35 and 1.42 for predicting no change", "least_change_taken_as_resolved": "0.95 eV"}}}, "known_limit": "Our DFT code often warns that a k-mesh, which is shifted off Γ, lacks the crystal's symmetry. For 107 bulk crystals with that warning, the HSE06 gaps were within 0.1 eV of VASP's. Its effect on the slabs is untested.", "warnings": ["Nothing tests how far the two crystals would react in time, or whether this interface could be grown. Other faces, endings or oxygen contents can give very different values."], "caution": "Some of these results are doubtful; see the notes after them.", "substrate": {"formula": "Cu3TaS4", "space_group": "P-43m", "lattice_lengths_A": [5.448, 5.448, 5.448], "face": "(100)", "cells_in_the_ending": 2, "outer_planes_before_relaxing": "Cu, S₄ at 1.4 Å, Cu₄Ta₂ at 2.7 Å", "on_the_relaxed_bare_face": "each element's outermost atom lies at a depth of 0.0 Å for S, 1.3 Å for Ta and 1.3 Å for Cu", "hse06_gap_eV": 2.85, "r2scan_rvv10_gap_without_spin_orbit_coupling_eV": 2.06, "spin_orbit_coupling_included": true, "bare_ionisation_energy_eV": 6.71, "bare_electron_affinity_eV": 3.87}, "film": {"formula": "Si", "space_group": "Fd-3m", "lattice_lengths_A": [5.431, 5.431, 5.431], "face": "(100)", "cells_in_the_ending": 1, "outer_planes_before_relaxing": "Si, Si at 1.4 Å, Si at 2.7 Å", "note": "The lattice lengths are the unstrained crystal's, and the bare levels the strained film's.", "hse06_gap_eV": 1.12, "r2scan_rvv10_gap_without_spin_orbit_coupling_eV": 0.72, "spin_orbit_coupling_included": false, "bare_ionisation_energy_eV": 5.38, "bare_electron_affinity_eV": 4.27}, "fit": "4 cells of Si(100) on 2 of Cu₃TaS₄(100), with [01-1] along [011], in 59.4 Å² and 140 atoms; the film is strained by +0.3% and +0.3% in the plane and −0.2% along its normal", "values": {"valence_offset_eV": 1.23, "conduction_offset_eV": -0.51, "work_of_separation_J_per_m2": 0.53, "shortest_distance_across_A": 2.22, "interface_dipole_eV": -0.11, "alignment": "straddling (type I), with the lower conduction edge in Si and the higher valence edge in Si"}, "standard_errors": {}, "definitions": {"valence_offset_eV": "The film's valence edge less the substrate's.", "conduction_offset_eV": "The film's conduction edge less the substrate's.", "work_of_separation_J_per_m2": "The energy to part the interface into two relaxed slabs, with the film still strained.", "shortest_distance_across_A": "The shortest distance between an atom of the substrate and one of the film.", "interface_dipole_eV": "How far joining raises the film's levels against the substrate's, from where a common vacuum level puts them."}, "search": ["the learned potential PET-MAD, with D3's dispersion, relaxed 32 placings, and has a work of separation of 1.14 J/m² for this one, against its own bare slabs", "Cu₃TaS₄(100) is made neutral by a partly filled outer plane, and ends, before relaxing and in 2 cells of its face, in Cu, S₄ at 1.4 Å, Cu₄Ta₂ at 2.7 Å", "Si ends, before relaxing and in one cell of its face, in Si, Si at 1.4 Å, Si at 2.7 Å", "the far face of Si, away from the interface, is capped with hydrogen, which the count of atoms includes"], "other_endings": [], "bonding": "shortest distance across 2.22 Å (Si–S, the film's atom first); contacts within 1.17 times their covalent radii and 0.7 Å of both atoms' shortest: Si–S 6.7 per nm² at 2.22–2.50 Å, Si–Cu 6.7 per nm² at 2.22–2.61 Å", "structure": {"cell_A": [[5.448, 5.448, 0.0], [-5.448, 5.448, 0.0], [0.0, 0.0, 60.48]], "symbols": "Cu S S S S Cu Cu Ta Cu Cu Ta S S S S Cu Cu S S S S Cu Cu Ta Cu Cu Ta S S S S Cu Cu S S S S Cu Cu Ta Cu Cu Ta S S S S Cu Cu S S S S Cu Cu Ta Cu Cu Ta S S S S Cu Si Si Si Si Si Si Si Si Si Si Si Si Si Si Si Si Si H H Si Si Si Si Si Si Si Si Si Si Si Si Si Si Si Si Si H H Si Si Si Si Si Si Si Si Si Si Si Si Si Si Si Si Si H H Si Si Si Si Si Si Si Si Si Si Si Si Si Si Si Si Si H H", "substrate_atoms": 64, "positions_from_the_learned_potential_A": [[2.72, 2.73, 7.84], [-1.38, 9.51, 9.0], [1.38, 1.38, 9.0], [-1.34, 4.11, 9.0], [1.34, 6.79, 9.0], [0.0, 8.09, 10.34], [2.64, 5.45, 10.33], [-2.72, 8.17, 10.37], [0.0, 2.8, 10.33], [-2.65, 5.45, 10.33], [-2.72, 2.72, 10.18], [1.39, 4.05, 11.69], [-1.4, 6.84, 11.69], [1.41, 9.48, 11.58], [4.03, 6.86, 11.58], [2.72, 2.72, 13.06], [2.72, 8.17, 12.99], [4.06, 4.06, 14.41], [1.39, 1.39, 14.41], [-1.39, 4.06, 14.41], [1.39, 6.84, 14.41], [-0.0, 8.17, 15.75], [2.72, 5.45, 15.75], [-2.72, 8.17, 15.75], [0.0, 2.72, 15.75], [-2.72, 5.45, 15.75], [-2.72, 2.72, 15.75], [1.39, 4.06, 17.08], [-1.39, 6.84, 17.08], [-4.06, 4.06, 17.08], [-1.39, 1.39, 17.08], [-2.72, 8.17, 18.47], [-2.72, 2.72, 18.47], [4.06, 4.06, 19.86], [1.39, 1.39, 19.86], [-1.39, 4.06, 19.86], [1.39, 6.84, 19.86], [-0.0, 8.17, 21.19], [2.72, 5.45, 21.19], [-2.72, 8.17, 21.19], [0.0, 2.72, 21.19], [-2.72, 5.45, 21.19], [-2.72, 2.72, 21.19], [1.39, 4.06, 22.53], [-1.39, 6.84, 22.53], [-4.06, 4.06, 22.53], [-1.39, 1.39, 22.53], [2.72, 2.72, 23.88], [-2.72, 2.72, 23.94], [-1.41, 9.47, 25.23], [-4.02, 6.87, 25.23], [-1.44, 4.01, 25.34], [1.44, 6.9, 25.34], [-0.02, 8.19, 26.5], [2.75, 5.44, 26.47], [-2.72, 8.17, 26.62], [0.02, 2.71, 26.48], [-2.73, 5.47, 26.5], [-2.73, 2.74, 26.8], [1.29, 4.16, 27.77], [-1.29, 6.74, 27.8], [-4.31, 4.31, 27.73], [-1.18, 1.18, 27.7], [3.32, 7.56, 29.58], [-1.11, 1.51, 51.27], [2.75, 8.1, 49.98], [1.39, 6.73, 48.63], [2.77, 5.39, 47.27], [4.13, 6.75, 45.93], [2.77, 8.11, 44.57], [1.41, 6.75, 43.22], [2.77, 5.39, 41.86], [4.13, 6.75, 40.51], [2.77, 8.11, 39.15], [1.41, 6.75, 37.8], [2.77, 5.39, 36.44], [4.13, 6.75, 35.09], [2.77, 8.11, 33.79], [1.42, 6.79, 32.44], [2.78, 5.51, 30.98], [4.93, 5.96, 29.91], [-0.08, 2.55, 51.5], [3.94, 6.55, 52.64], [1.61, 4.24, 51.27], [0.02, 5.37, 49.98], [-1.33, 4.01, 48.63], [0.05, 2.66, 47.27], [1.41, 4.02, 45.93], [0.05, 5.39, 44.57], [-1.31, 4.02, 43.22], [0.05, 2.66, 41.86], [1.41, 4.02, 40.51], [0.05, 5.39, 39.15], [-1.31, 4.02, 37.8], [0.05, 2.66, 36.44], [1.41, 4.02, 35.09], [0.06, 5.39, 33.75], [-1.35, 4.01, 32.44], [-0.07, 2.66, 30.98], [0.91, 4.53, 29.94], [2.65, 5.28, 51.5], [1.21, 3.83, 52.64], [-3.84, 4.24, 51.27], [0.02, 10.82, 49.98], [-1.33, 9.46, 48.63], [0.05, 8.11, 47.27], [1.41, 9.47, 45.93], [0.05, 10.83, 44.57], [-1.31, 9.47, 43.22], [0.05, 8.11, 41.86], [1.41, 9.47, 40.51], [0.05, 10.83, 39.15], [-1.31, 9.47, 37.8], [0.05, 8.11, 36.44], [1.41, 9.47, 35.09], [0.05, 10.84, 33.69], [-1.36, 9.48, 32.32], [0.08, 8.12, 31.03], [1.76, 9.13, 29.73], [-2.8, 5.28, 51.5], [1.21, 9.28, 52.64], [-1.11, 6.96, 51.27], [-2.7, 8.1, 49.98], [-4.06, 6.73, 48.63], [-2.68, 5.39, 47.27], [-1.31, 6.75, 45.93], [-2.68, 8.11, 44.57], [-4.04, 6.75, 43.22], [-2.68, 5.39, 41.86], [-1.31, 6.75, 40.51], [-2.68, 8.11, 39.15], [-4.04, 6.75, 37.8], [-2.68, 5.39, 36.44], [-1.31, 6.75, 35.09], [-2.68, 8.12, 33.72], [-4.04, 6.8, 32.33], [-2.68, 5.36, 31.03], [-0.81, 6.25, 29.94], [-0.08, 8.0, 51.5], [-1.51, 6.55, 52.64]], "relaxed_positions_A": [[2.72, 2.73, 7.84], [-1.38, 9.51, 9.0], [1.38, 1.38, 9.0], [-1.34, 4.11, 9.0], [1.34, 6.79, 9.0], [0.0, 8.09, 10.34], [2.64, 5.45, 10.33], [-2.72, 8.17, 10.37], [0.0, 2.8, 10.33], [-2.65, 5.45, 10.33], [-2.72, 2.72, 10.18], [1.39, 4.05, 11.69], [-1.4, 6.84, 11.69], [1.41, 9.48, 11.58], [4.03, 6.86, 11.58], [2.72, 2.72, 13.06], [2.72, 8.17, 12.99], [4.06, 4.06, 14.41], [1.39, 1.39, 14.41], [-1.39, 4.06, 14.41], [1.39, 6.84, 14.41], [0.0, 8.17, 15.75], [2.72, 5.45, 15.75], [-2.72, 8.17, 15.75], [0.0, 2.72, 15.75], [-2.72, 5.45, 15.75], [-2.72, 2.72, 15.75], [1.39, 4.06, 17.08], [-1.39, 6.84, 17.08], [-4.06, 4.06, 17.08], [-1.39, 1.39, 17.08], [-2.72, 8.17, 18.47], [-2.72, 2.72, 18.47], [4.06, 4.06, 19.86], [1.39, 1.39, 19.86], [-1.39, 4.06, 19.86], [1.39, 6.84, 19.86], [0.0, 8.17, 21.19], [2.72, 5.45, 21.19], [-2.72, 8.17, 21.19], [0.0, 2.72, 21.19], [-2.72, 5.45, 21.19], [-2.72, 2.72, 21.19], [1.39, 4.06, 22.53], [-1.39, 6.84, 22.53], [-4.06, 4.06, 22.53], [-1.39, 1.39, 22.53], [2.73, 2.72, 23.88], [-2.72, 2.72, 23.96], [-1.41, 9.48, 25.21], [-4.03, 6.86, 25.21], [-1.45, 4.01, 25.34], [1.44, 6.9, 25.34], [-0.02, 8.16, 26.51], [2.72, 5.43, 26.48], [-2.72, 8.17, 26.59], [0.01, 2.73, 26.48], [-2.71, 5.47, 26.51], [-2.73, 2.73, 26.83], [1.3, 4.15, 27.81], [-1.3, 6.75, 27.81], [-4.31, 4.31, 27.72], [-1.17, 1.17, 27.68], [3.34, 7.55, 29.54], [-1.11, 1.52, 51.36], [2.75, 8.11, 50.07], [1.39, 6.74, 48.72], [2.77, 5.4, 47.37], [4.13, 6.76, 46.02], [2.77, 8.12, 44.66], [1.41, 6.76, 43.31], [2.77, 5.4, 41.95], [4.13, 6.76, 40.6], [2.77, 8.12, 39.25], [1.41, 6.76, 37.89], [2.77, 5.4, 36.54], [4.13, 6.76, 35.18], [2.77, 8.12, 33.88], [1.43, 6.8, 32.51], [2.76, 5.51, 31.05], [4.92, 5.97, 30.01], [-0.08, 2.56, 51.6], [3.94, 6.56, 52.73], [1.61, 4.25, 51.36], [0.02, 5.38, 50.07], [-1.33, 4.02, 48.72], [0.05, 2.68, 47.37], [1.41, 4.04, 46.02], [0.05, 5.4, 44.66], [-1.32, 4.04, 43.31], [0.05, 2.67, 41.95], [1.41, 4.04, 40.6], [0.05, 5.4, 39.25], [-1.32, 4.04, 37.89], [0.05, 2.67, 36.54], [1.41, 4.04, 35.18], [0.05, 5.4, 33.82], [-1.36, 4.02, 32.51], [-0.06, 2.68, 31.05], [0.9, 4.54, 29.99], [2.65, 5.29, 51.6], [1.21, 3.84, 52.73], [-3.84, 4.25, 51.36], [0.02, 10.83, 50.07], [-1.33, 9.47, 48.72], [0.05, 8.12, 47.37], [1.41, 9.48, 46.02], [0.05, 10.85, 44.66], [-1.32, 9.48, 43.31], [0.05, 8.12, 41.95], [1.41, 9.48, 40.6], [0.05, 10.85, 39.25], [-1.32, 9.48, 37.89], [0.05, 8.12, 36.54], [1.41, 9.48, 35.18], [0.04, 10.85, 33.77], [-1.36, 9.49, 32.4], [0.08, 8.12, 31.09], [1.77, 9.12, 29.75], [-2.8, 5.29, 51.6], [1.21, 9.29, 52.73], [-1.11, 6.97, 51.36], [-2.7, 8.11, 50.07], [-4.06, 6.74, 48.72], [-2.68, 5.4, 47.37], [-1.32, 6.76, 46.02], [-2.68, 8.12, 44.66], [-4.04, 6.76, 43.31], [-2.68, 5.4, 41.95], [-1.32, 6.76, 40.6], [-2.68, 8.12, 39.25], [-4.04, 6.76, 37.89], [-2.68, 5.4, 36.54], [-1.32, 6.76, 35.18], [-2.68, 8.12, 33.81], [-4.05, 6.8, 32.4], [-2.68, 5.36, 31.09], [-0.8, 6.24, 30.0], [-0.08, 8.01, 51.6], [-1.51, 6.56, 52.73]], "largest_force_eV_per_A": 0.05}, "notes_on_the_results": {"warnings": ["Cu₃TaS₄'s bare levels, and so the dipole, are those of its partly filled plane, and may be far from a real surface's. So may the line-up, where the crystals hardly bond.", "The joined cell has next to no gap in r²SCAN, so the offsets depend on how the states there are filled.", "The crystals have begun to react or mix, and the values include that. These atoms have lost at least half of their shortest bonds to their own crystal, and are bonded to the other: 1 Cu of Cu₃TaS₄ (from S to Si).", "Alone, the slab of Cu₃TaS₄ has rearranged, moving an atom of Cu by 3.9 Å. Its bare levels are that slab's, and the work is measured against it.", "The method joins the film to the table's slab again only where under 0.5 J/m² of work is left, so this joined cell is the search's own, and may not be the lowest. A lower one would have a higher work, and could have another line-up and dipole.", "The comparison with measurements had each search's own bare slabs and joined cell, so it doesn't test a work that is found this way."]}, "run_times": ["structure search with the learned potential PET-MAD and D3 (140 atoms): 553 s on 16 vCPUs (AMD EPYC).", "r²SCAN+rVV10 potentials and edges of a bulk crystal in our DFT code, 2 runs (2 to 8 atoms): 5 to 9 s each on 16 vCPUs (AMD EPYC, Intel Xeon).", "HSE06 band edges of a bulk crystal in our DFT code, 2 runs (2 to 8 atoms): 6 to 15 s each on 16 vCPUs (AMD EPYC, Intel Xeon).", "r²SCAN+rVV10 relaxation of a slab in our DFT code, 3 runs (64 to 140 atoms): 44 to 404 s each on 16 vCPUs (AMD EPYC, Intel Xeon).", "r²SCAN+rVV10 single point of a slab in our DFT code, 3 runs (64 to 140 atoms): 66 to 499 s each on 16 vCPUs (AMD EPYC, Intel Xeon).", "r²SCAN+rVV10 single point of the table's slab in our DFT code (64 atoms): 142 s on 16 vCPUs (Intel Xeon).", "HSE06 band edges of Cu₃TaS₄, at listed points and over the zone, in our DFT code (8 atoms): 20 s on 16 vCPUs (AMD EPYC).", "HSE06 band edges of Si, at listed points and over the zone, in our DFT code (2 atoms): 7 s on 16 vCPUs (AMD EPYC)."]}